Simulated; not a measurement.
{"formula": "RaZn2As2", "space_group": "I4/mmm", "property": "band gap", "method": {"name": "HSE06, without phonons or spin–orbit coupling, but for the values that name the coupling", "program": "dft", "known_error": "In our tests on 27 semiconductors to which it gave under 1 eV, HSE06 missed the measured gap by 0.2 eV on average."}, "notes": ["HSE06's band edges were sought on its k-mesh, at points where the ground state's bands lie at or near their edges, and where its own levels pointed to a narrower gap. So a place that symmetry doesn't fix is usually taken from those bands, and is only rough.", "The change that spin–orbit coupling makes to the gap is from HSE06 made self-consistent with it.", "In our tests on 16 gaps under 4 eV, HSE06 with the coupling was 0.2 eV narrower than measured on average, and it can be 1 eV narrower in an ionic crystal.", "Coordinates of k are in the reciprocal axes of the conventional cell.", "The remaining notes are on the crystal's structure and ground state.", "Nearly all the compounds of Ra from which the hull is built are copies of like elements' compounds, so a missing competing phase is likelier than usual."], "caution": "The crystal's structure or ground state is in some doubt; see the notes after the results.", "values": {"band_gap_eV": 0.46, "gap_type": "indirect", "valence_top_at": "Γ", "conduction_bottom_at": "zone-boundary point k = (0, 0, 1)", "least_direct_gap_eV": 0.95, "least_direct_gap_at": "near k = (0, 0, 0.74)", "band_gap_with_spin_orbit_eV": 0.36, "least_direct_gap_with_spin_orbit_eV": 0.84}, "structure": {"cell": {"a": 4.159, "c": 13.859}, "sites": [["Ra", "2a", 0, 0, 0], ["Zn", "4d", 0, 0.5, 0.25], ["As", "4e", 0, 0, 0.3583]], "relaxed_in": "r²SCAN", "starting_structure": "a guess, made by putting other elements into another crystal's structure, with its cell estimated from like compounds, by learned potentials and a fit to DFT's volumes"}, "ground_state": {"method": "r²SCAN", "program": "dft", "energy_above_hull_meV_per_atom": 7, "band_gap_eV": 0.16, "band_gap_with_spin_orbit_eV": 0.07, "magnetic_order": "none"}, "notes_on_the_results": {"notes": ["The remaining notes are on the crystal's structure and ground state.", "The crystal lies 7 meV per atom above another structure of this formula, one built by analogy with a form of BaZn₂As₂, in space group Pnma."]}, "run_times": {"this_property": ["HSE06 single point with band energies, 4 runs (5 atoms): from 9 s (32 k-points, bands at 1 k-point) to 39 s (147 k-points, bands at 6 k-points) on 16 vCPUs (Intel Xeon), summing to 81 s.", "HSE06+SOC single point with band energies (5 atoms, 32 k-points, bands at 1 k-point): 65 s on 32 vCPUs (AMD EPYC).", "Together these used 56 vCPU-minutes."]}}